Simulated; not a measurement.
{"formula": "Ba3CeMgS6", "space_group": "R-3c", "property": "effective masses", "method": {"name": "r²SCAN+rVV10 without spin–orbit coupling or phonons, as the bare bands' conductivity masses, averaged over each edge's carriers at 300 K", "program": "The DFT code and BoltzTraP2 26.3.1"}, "notes": ["A carrier's mass is the harmonic mean over directions.", "The distance to the next band is the least at one k-point, among the states within 0.1 eV of the edge.", "A density-of-states mass gives the effective density of states at 300 K, and can lie under the conductivity mass where a band isn't parabolic.", "Values are capped at 50 mₑ. A heavier mass is only rough, and the interpolation's noise can make it far too light.", "Coordinates of k are in the reciprocal axes of the conventional cell.", "The remaining notes are on the crystal's structure and ground state.", "r²SCAN leaves the 4f electron of trivalent Ce at the Fermi level, which can make an insulator a metal. A partly filled 4f shell has several states in r²SCAN, and a calculation can end in one that is up to 0.1 eV per atom above the lowest.", "The gap in r²SCAN+rVV10 is typically 20 to 30% too narrow, by our tests."], "caution": "Some of these results are doubtful; see the notes after them.", "values": {"electron_mass_mₑ": "over 50", "electron_masses_by_direction_mₑ": {"in the ab plane": "over 50", "along c": "over 50"}, "electron_density_of_states_mass_mₑ": 36, "effective_density_of_conduction_states_at_300_K_per_cm3": 5.5e+21, "conduction_bottom_at": "near k = (0, 0, 1.12)", "distance_to_the_next_conduction_band_eV": 0.0, "hole_mass_mₑ": 1.9, "hole_masses_by_direction_mₑ": {"in the ab plane": 2.0, "along c": 1.8}, "hole_density_of_states_mass_mₑ": 5.9, "effective_density_of_valence_states_at_300_K_per_cm3": 3.6e+20, "valence_top_at": "near k = (0.33, 0.67, 0.17)", "distance_to_the_next_valence_band_eV": 0.0}, "structure": {"cell": {"a": 12.06, "c": 13.725}, "sites": [["Ba", "18e", 0.3797, 0, 0.25], ["Ce", "6a", 0, 0, 0.25], ["Mg", "6b", 0, 0, 0], ["S", "36f", 0.0257, 0.1812, 0.3829]], "relaxed_in": "r²SCAN+rVV10", "starting_structure": "a guess, made by putting other elements into another crystal's structure, and relaxing or resizing it with learned potentials"}, "ground_state": {"method": "r²SCAN+rVV10", "program": "dft", "energy_above_hull_meV_per_atom": 0, "magnetic_order": "none"}, "notes_on_the_results": {"notes": ["The conduction band comes within 0.02 eV of its bottom at a point near k = (0.33, 0.67, 0.17) too.", "Electrons, whose edge lies at a point near k = (0, 0, 1.12): 280 mₑ in the ab plane and 90 along c, with a harmonic mean of 160. Their band comes within 0.02 eV of that edge at a point near k = (0.33, 0.67, 0.17), where the gap counts as direct. Their density-of-states mass, with all bands and valleys, is 36.4 mₑ. At the edge's own wavevector, the next band lies 0.03 eV higher. Among the states within 0.1 eV of the edge, that vertical distance falls to zero.", "HSE06 puts the conduction bottom at zone-boundary point k = (0.5, 0.5, 0), so the electrons' masses may differ from these.", "HSE06 puts the valence top at zone-boundary point k = (0.5, 0.5, 0), so the holes' masses may differ from these.", "The gap of these bands, 1.19 eV, is well under HSE06's with spin–orbit coupling, 2.07, so their edges may be other states than the real ones, or have other shapes.", "The conduction band may be cerium's 4f, which r²SCAN misplaces.", "The remaining notes are on the crystal's structure and ground state.", "Its Ce comes out tetravalent, with no moment, which is doubtful in a compound without N, O, F or Cl: in our tests Ce was trivalent in all 30 such compounds that had a gap and a measured structure, though most of their formulas ask for that. So the real crystal, if it exists, may have moments on Ce, and then a narrower gap or none, whatever the method's usual error."], "on_the_method": {"known_error": "We have no test on bands as narrow as its electrons', whose masses depend strongly on the functional, and whose real carriers often hop as small polarons."}}, "run_times": {"this_property": ["r²SCAN+rVV10 single point with band energies, 6 runs (22 atoms, 3×3×3 k-mesh): from 11 s (bands at 16 k-points) to 95 s (bands at 320 k-points) on 16 vCPUs, summing to 4.2 min.", "r²SCAN+rVV10 single point with band energies (22 atoms, 3×3×3 k-mesh, bands at 2 k-points): 21 s on 4 vCPUs (Intel Xeon).", "BoltzTraP2, band interpolation and Boltzmann transport (22 atoms, 22 bands, 479 irreducible k-points): 13 s on 4 vCPUs (AMD EPYC).", "Together these used 70 vCPU-minutes."]}}